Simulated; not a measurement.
{"material": "Pn-3m SiC₂N₄(110) on P-4m2 AlGaAs₂(100) [zincblende (110)]", "family": "junctions of semiconductors and insulators", "design": {"substrate": "AlGaAs2", "film": "SiC2N4", "fit": 1}, "method": "One abrupt interface between two stoichiometric slabs in vacuum, at 0 K, with the film strained to the substrate. Indices are on the axes of each space group's standard setting. Each crystal was relaxed beforehand in r²SCAN+rVV10 in VASP. The learned potential PET-MAD ranked its faces and endings, and with D3 chose the arrangement, and but for magnetic metals and some other magnets set the film's thinning and inner displacements and each slab's far face, which DFT holds as they are. r²SCAN+rVV10 in our DFT code (PAW, 480 eV, dipole correction) relaxed up to 6 Å on each side of the interface, and the same atoms of each slab alone, for up to three pairs of endings. The values are those of the pair with the highest work of separation less the cost of its two cuts, which is the potential's less what the bare slabs gain in DFT. Band edges are those of the unstrained bulk crystals in HSE06, plus any spin–orbit shift from r²SCAN in VASP, lined up by the atoms' potentials in each slab's middle, and followed to the interface along any field there.", "check_against_measurements": {"summary": "The valence offsets were compared with published measurements on 103 pairs, whatever face was measured, and the conduction offsets on 40, many of them derived from measured gaps. They were 0.91 and 0.93 eV off (root mean square). Half of the valence offsets were within 0.38 eV, but 19 missed by over 1 eV, and the worst by 3.9 eV. Sorted afterwards, those with a face that is said to be made neutral by a partly filled plane, or with a warning of a field, did no better than predicting no change, and those with a gap of over 6 eV were about 1.2 eV off. The work and the dipole are unchecked. About a fifth of the library was added after this comparison: most of its magnets, ordered alloys and semimetals, every crystal of over 24 atoms, and those with Pr, Nd or a noble gas.", "properties": {"valence offset": {"bar": "missed, with a mean error in a change of 0.92 eV, against a bar of 0.35 and 1.76 for predicting no change", "least_change_taken_as_resolved": "0.95 eV"}, "conduction offset": {"bar": "missed, with a mean error in a change of 0.70 eV, against a bar of 0.35 and 1.42 for predicting no change", "least_change_taken_as_resolved": "0.95 eV"}}}, "warnings": ["Under this face, AlGaAs₂'s ordered cell has planes with unlike shares of Ga and Al, where a random alloy's are alike. So its bare levels and the values belong to this ordering and ending, and needn't be the alloy's.", "AlGaAs₂ is a small ordered cell, which stands for a crystal whose mixed atoms are usually disordered. Its gap and band edges may differ from a random one's by a few tenths of an eV.", "Nothing tests how far the two crystals would react in time, or whether this interface could be grown. Other faces, endings or oxygen contents can give very different values."], "caution": "Some of these results are doubtful; see the notes after them.", "substrate": {"formula": "AlGaAs2", "space_group": "P-4m2", "lattice_lengths_A": [3.996, 3.996, 5.672], "face": "(100)", "cells_in_the_ending": 1, "outer_planes_before_relaxing": "AlAs, GaAs at 2.0 Å", "on_the_relaxed_bare_face": "each element's outermost atom lies at a depth of 0.0 Å for As, 0.7 Å for Al and 2.1 Å for Ga", "hse06_gap_eV": 1.75, "r2scan_rvv10_gap_without_spin_orbit_coupling_eV": 1.46, "spin_orbit_coupling_included": true, "bare_ionisation_energy_eV": 5.41, "bare_electron_affinity_eV": 3.66}, "film": {"formula": "SiC2N4", "space_group": "Pn-3m", "lattice_lengths_A": [6.639, 6.639, 6.639], "face": "(110)", "cells_in_the_ending": 1, "outer_planes_before_relaxing": "N, C at 1.0 Å, N at 2.0 Å (the cut goes through a plane of N₂, and leaves it partly filled, with N)", "on_the_relaxed_bare_face": "each element's outermost atom lies at a depth of 0.0 Å for N, 0.2 Å for C and 1.1 Å for Si", "note": "The lattice lengths are the unstrained crystal's, and the bare levels the strained film's.", "hse06_gap_eV": 5.56, "r2scan_rvv10_gap_without_spin_orbit_coupling_eV": 4.79, "spin_orbit_coupling_included": false, "bare_ionisation_energy_eV": 8.31, "bare_electron_affinity_eV": 2.75}, "fit": "1 cell of SiC₂N₄(110) on 3 of AlGaAs₂(100), with [001] along [011], in 68.0 Å² and 128 atoms; the film is strained by +4.6% and +4.2% in the plane and −7.0% along its normal", "values": {"valence_offset_eV": -1.78, "conduction_offset_eV": 2.03, "work_of_separation_J_per_m2": 0.85, "shortest_distance_across_A": 1.9, "interface_dipole_eV": 1.11, "alignment": "straddling (type I), with the lower conduction edge in AlGaAs₂ and the higher valence edge in AlGaAs₂"}, "standard_errors": {}, "definitions": {"valence_offset_eV": "The film's valence edge less the substrate's.", "conduction_offset_eV": "The film's conduction edge less the substrate's.", "work_of_separation_J_per_m2": "The energy to part the interface into two relaxed slabs, with the film still strained.", "shortest_distance_across_A": "The shortest distance between an atom of the substrate and one of the film.", "interface_dipole_eV": "How far joining raises the film's levels against the substrate's, from where a common vacuum level puts them."}, "search": ["the learned potential PET-MAD, with D3's dispersion, relaxed 32 placings of 2 pairs of endings, and has a work of separation of 0.82 J/m² for this one", "AlGaAs₂ ends, before relaxing and in one cell of its face, in AlAs, GaAs at 2.0 Å", "SiC₂N₄ ends, before relaxing and in one cell of its face, in N, C at 1.0 Å, N at 2.0 Å (the cut goes through a plane of N₂, and leaves it partly filled, with N)", "AlGaAs₂'s indices are on its ordered cell's axes, and its (100) is the (110) face of its parent zincblende"], "other_endings": [], "bonding": "shortest distance across 1.90 Å (N–As, the film's atom first); contacts within 1.17 times their covalent radii and 0.7 Å of both atoms' shortest: N–As 1.5 per nm² at 1.90 Å, N–Al 1.5 per nm² at 1.97 Å, Si–Al 1.5 per nm² at 2.52 Å", "structure": {"cell_A": [[3.996, 5.672, 0.0], [-7.992, 5.672, 0.0], [0.0, 0.0, 51.84]], "symbols": "Ga As Al As Ga As Al As Ga As Al As Ga As Al As Ga As Al As Ga As Al As Ga As Al As Ga As Al As Ga As Al As Ga As Al As Ga As Al As Ga As Al As Ga As Al As Ga As Al As Ga As Al As Ga As Al As Ga As Al As Ga As Al As N C N Si Si C C N N N N N N C C N N Si Si C C N N N N N N C C N N Si Si C C N N N N N N C C N N Si Si C C N N N N N C N", "substrate_atoms": 72, "positions_from_the_learned_potential_A": [[-4.0, 5.25, 7.44], [-2.0, 9.75, 6.74], [-2.0, 8.52, 8.88], [-4.0, 7.1, 8.99], [-3.99, 5.65, 10.99], [-2.0, 9.89, 10.95], [-2.0, 8.51, 12.97], [-4.0, 7.09, 12.97], [-4.0, 5.67, 14.97], [-2.0, 9.92, 14.97], [-2.0, 8.51, 16.97], [-4.0, 7.09, 16.97], [-4.0, 5.67, 18.96], [-2.0, 9.92, 18.96], [-2.0, 8.51, 20.96], [-4.0, 7.09, 20.96], [-4.0, 5.67, 22.96], [-2.0, 9.92, 22.96], [-2.02, 8.51, 24.98], [-4.01, 7.08, 24.98], [-4.02, 5.73, 27.06], [-1.98, 9.89, 26.99], [-2.28, 8.63, 29.11], [-4.0, 6.88, 29.19], [-4.0, 10.93, 7.44], [1.99, 4.08, 6.74], [2.0, 2.85, 8.88], [-0.0, 1.43, 8.99], [-3.99, 11.33, 10.99], [2.0, 4.22, 10.95], [2.0, 2.84, 12.97], [-0.0, 1.42, 12.97], [0.0, 0.0, 14.97], [2.0, 4.25, 14.97], [2.0, 2.84, 16.97], [-0.0, 1.42, 16.97], [0.0, 0.0, 18.96], [2.0, 4.25, 18.96], [2.0, 2.84, 20.96], [-0.0, 1.42, 20.96], [0.0, 0.0, 22.96], [2.0, 4.25, 22.96], [1.98, 2.83, 24.95], [-0.01, 1.41, 24.93], [-3.98, 11.31, 26.91], [1.97, 4.24, 26.98], [-6.0, 8.01, 28.53], [-0.0, 1.1, 29.01], [-0.0, 5.25, 7.44], [-2.0, 4.08, 6.74], [-2.0, 2.85, 8.88], [-0.0, 7.1, 8.99], [0.0, 5.65, 10.99], [-2.0, 4.22, 10.95], [-2.0, 2.84, 12.97], [-0.0, 7.09, 12.97], [-0.0, 5.67, 14.97], [-2.0, 4.25, 14.97], [-2.0, 2.84, 16.97], [-0.0, 7.09, 16.97], [-0.0, 5.67, 18.96], [-2.0, 4.25, 18.96], [-2.0, 2.84, 20.96], [-0.0, 7.09, 20.96], [-0.0, 5.67, 22.96], [-2.0, 4.25, 22.96], [-1.97, 2.87, 24.98], [0.01, 7.14, 24.92], [0.01, 5.73, 26.9], [-1.98, 4.29, 27.0], [-1.7, 2.76, 28.9], [-0.03, 7.36, 28.83], [-1.46, 7.45, 45.1], [-2.55, 7.09, 44.8], [-3.79, 6.74, 44.59], [-4.39, 5.86, 43.34], [2.09, 6.67, 43.03], [-2.96, 3.39, 43.45], [-7.28, 5.83, 43.28], [-2.05, 2.56, 43.51], [-3.76, 4.24, 43.31], [3.49, 5.84, 43.12], [-6.11, 5.77, 43.43], [0.77, 5.9, 42.4], [-4.05, 6.44, 41.75], [0.69, 4.86, 41.74], [-3.2, 7.25, 41.43], [0.54, 3.85, 41.12], [-2.36, 8.04, 41.11], [-0.0, 3.0, 39.77], [-1.82, 8.91, 39.76], [-6.91, 5.95, 39.77], [-2.91, 3.13, 39.77], [-6.44, 4.84, 39.78], [0.62, 1.39, 39.77], [-4.12, 3.13, 39.76], [-1.7, 3.12, 39.77], [-2.37, 8.07, 38.4], [0.53, 3.86, 38.41], [-2.92, 7.39, 37.58], [1.08, 4.53, 37.58], [-3.46, 6.69, 36.75], [1.63, 5.21, 36.75], [-4.0, 5.84, 35.4], [2.18, 6.07, 35.4], [-2.91, 3.11, 35.4], [-6.9, 5.96, 35.4], [-2.45, 2.0, 35.41], [-3.38, 4.23, 35.4], [-0.12, 0.29, 35.4], [-5.69, 5.95, 35.4], [1.58, 5.29, 34.0], [-3.42, 6.55, 33.97], [0.57, 4.8, 33.56], [-3.4, 7.48, 33.19], [-0.46, 4.36, 33.08], [-3.39, 8.37, 32.37], [-1.01, 3.08, 32.13], [-2.36, 9.43, 31.51], [-7.43, 6.38, 32.06], [-3.69, 3.12, 32.28], [-6.85, 5.34, 31.96], [0.05, 1.8, 32.22], [-4.79, 3.59, 32.21], [-2.59, 2.61, 32.42], [-1.12, 3.8, 30.48], [-0.64, 4.95, 30.28], [-0.13, 6.01, 30.15]], "relaxed_positions_A": [[-4.0, 5.25, 7.44], [-2.0, 9.75, 6.74], [-2.0, 8.52, 8.88], [-4.0, 7.1, 8.99], [-3.99, 5.65, 10.99], [-2.0, 9.89, 10.95], [-2.0, 8.51, 12.97], [-4.0, 7.09, 12.97], [-4.0, 5.67, 14.97], [-2.0, 9.92, 14.97], [-2.0, 8.51, 16.97], [-4.0, 7.09, 16.97], [-4.0, 5.67, 18.96], [-2.0, 9.92, 18.96], [-2.0, 8.51, 20.96], [-4.0, 7.09, 20.96], [-4.0, 5.67, 22.96], [-2.0, 9.92, 22.96], [-2.01, 8.51, 24.98], [-4.0, 7.07, 24.98], [-4.01, 5.74, 27.07], [-1.97, 9.89, 26.99], [-2.29, 8.62, 29.11], [-4.0, 6.87, 29.23], [-4.0, 10.93, 7.44], [1.99, 4.08, 6.74], [2.0, 2.85, 8.88], [-0.0, 1.43, 8.99], [-3.99, 11.33, 10.99], [2.0, 4.22, 10.95], [2.0, 2.84, 12.97], [0.0, 1.42, 12.97], [0.0, 0.0, 14.97], [2.0, 4.25, 14.97], [2.0, 2.84, 16.97], [0.0, 1.42, 16.97], [0.0, 0.0, 18.96], [2.0, 4.25, 18.96], [2.0, 2.84, 20.96], [0.0, 1.42, 20.96], [0.0, 0.0, 22.96], [2.0, 4.25, 22.96], [1.99, 2.83, 24.96], [-0.0, 1.4, 24.94], [-3.98, 11.3, 26.91], [1.98, 4.24, 27.0], [-5.99, 8.0, 28.55], [0.02, 1.07, 29.03], [-0.0, 5.25, 7.44], [-2.0, 4.08, 6.74], [-2.0, 2.85, 8.88], [-0.0, 7.1, 8.99], [0.0, 5.65, 10.99], [-2.0, 4.22, 10.95], [-2.0, 2.84, 12.97], [0.0, 7.09, 12.97], [0.0, 5.67, 14.97], [-2.0, 4.25, 14.97], [-2.0, 2.84, 16.97], [0.0, 7.09, 16.97], [0.0, 5.67, 18.96], [-2.0, 4.25, 18.96], [-2.0, 2.84, 20.96], [0.0, 7.09, 20.96], [0.0, 5.67, 22.96], [-2.0, 4.25, 22.96], [-1.96, 2.87, 24.98], [0.02, 7.13, 24.92], [0.01, 5.74, 26.9], [-1.98, 4.3, 27.01], [-1.67, 2.74, 28.89], [-0.02, 7.4, 28.82], [-1.49, 7.46, 45.09], [-2.58, 7.1, 44.79], [-3.82, 6.76, 44.58], [-4.42, 5.87, 43.34], [2.05, 6.69, 43.03], [-2.99, 3.4, 43.45], [-7.31, 5.85, 43.28], [-2.08, 2.57, 43.51], [-3.8, 4.25, 43.3], [3.46, 5.85, 43.12], [-6.14, 5.79, 43.42], [0.74, 5.91, 42.39], [-4.08, 6.46, 41.74], [0.66, 4.87, 41.74], [-3.23, 7.26, 41.42], [0.51, 3.87, 41.11], [-2.39, 8.06, 41.11], [-0.03, 3.01, 39.76], [-1.85, 8.92, 39.76], [-6.94, 5.96, 39.76], [-2.94, 3.14, 39.76], [-6.47, 4.85, 39.77], [0.59, 1.41, 39.76], [-4.15, 3.14, 39.76], [-1.73, 3.13, 39.76], [-2.4, 8.08, 38.39], [0.5, 3.87, 38.41], [-2.95, 7.4, 37.57], [1.05, 4.55, 37.57], [-3.49, 6.7, 36.75], [1.6, 5.22, 36.74], [-4.03, 5.85, 35.39], [2.14, 6.08, 35.39], [-2.94, 3.13, 35.4], [-6.93, 5.98, 35.4], [-2.48, 2.01, 35.4], [-3.41, 4.24, 35.39], [-0.15, 0.3, 35.39], [-5.72, 5.96, 35.4], [1.55, 5.32, 33.99], [-3.47, 6.56, 33.96], [0.55, 4.82, 33.54], [-3.41, 7.48, 33.18], [-0.46, 4.36, 33.06], [-3.37, 8.36, 32.36], [-1.02, 3.07, 32.12], [-2.35, 9.45, 31.49], [-7.45, 6.37, 32.08], [-3.7, 3.14, 32.29], [-6.87, 5.33, 31.98], [0.02, 1.78, 32.25], [-4.79, 3.62, 32.24], [-2.61, 2.61, 32.43], [-1.12, 3.77, 30.48], [-0.63, 4.92, 30.27], [-0.14, 5.97, 30.07]], "largest_force_eV_per_A": 0.043}, "notes_on_the_results": {"warnings": ["The slab of SiC₂N₄ carries a field, by which its levels are put 0.14 eV higher at the interface than in its middle. The values are less sure for that.", "Alone, the slab of SiC₂N₄ has states deep in its gap, as a face that isn't fully reconstructed does. Its bare levels, the dipole and the work may therefore be far from a real surface's, and so may the line-up where the crystals hardly bond.", "The joined cell has rearranged, moving an atom of N in SiC₂N₄ by 2.8 Å, and another search could end elsewhere.", "Alone, the slab of SiC₂N₄ has rearranged, moving an atom of N by 3.7 Å. Its bare levels are that slab's, and the work is measured against it.", "In the joined cell, through much of the slab of SiC₂N₄, some distances between neighbours have changed by about 1.0 Å beyond any strain, so it may no longer have the structure that is named."]}, "run_times": ["structure search with the learned potential PET-MAD and D3 (128 atoms): 387 s on 16 vCPUs (Intel Xeon).", "r²SCAN+rVV10 potentials and edges of a bulk crystal in our DFT code, 2 runs (4 to 14 atoms): 5 to 7 s each on 16 vCPUs (AMD EPYC, Intel Xeon).", "HSE06 band edges of a bulk crystal in our DFT code, 2 runs (4 to 14 atoms): 7 to 9 s each on 16 vCPUs (AMD EPYC).", "r²SCAN+rVV10 relaxation of a slab in our DFT code, 3 runs (56 to 128 atoms): 60 to 206 s each on 16 vCPUs (AMD EPYC).", "r²SCAN+rVV10 single point of a slab in our DFT code, 3 runs (56 to 128 atoms): 47 to 136 s each on 16 vCPUs (AMD EPYC, Intel Xeon)."]}